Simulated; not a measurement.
{"title": "Diffusion of Sn through orthorhombic MoN, as an interstitial", "series": ["Guests in orthorhombic MoN, between the sites", "Sn in conducting nitrides, between the sites"], "method": "Plane-wave PAW DFT in our DFT code, in a neutral periodic cell of the ideal crystal, of fixed size, at 0 K, with no zero-point energy or spin–orbit coupling. The learned potential PET-OMat-S 1.0 proposed starting structures, and gives none of the values. r²SCAN relaxed them with quicker settings: a 2×2×2 k-mesh, a smearing of 0.2 eV, coarser grids, larger cores for a host's late metals, and plane waves that fade out around 390 eV. r²SCAN's energies are single points at those structures, on a 7×7×6 mesh (interpolated from a coarser one) with that cutoff at 510 eV and a search for lower electronic and magnetic states, and are extrapolated from a smearing of 0.1 eV to none. PBEsol, RPBE and optB86b-vdW gave single points on the coarse mesh, with spin only where r²SCAN has moments and with those structures stretched to each one's own lattice, and take r²SCAN's correction for the mesh.", "search": "The potential found 20 forms and tried 113 paths between them. r²SCAN then made 26 relaxations, screened the saddles that could matter by single points, and made 26 climbing-image elastic bands, from bent starts. No saddle's vibrations were calculated. The search lets the guest push out a host atom that stays near, but adds no other defect to the ideal crystal. This is diffusion through the perfect lattice, while in a real film grain boundaries are often much faster.", "definitions": "The migration barrier is the highest saddle of the lowest path found on which the guest can travel without end, over the defect's lowest form. The highest saddle over the guest's own element is the solution energy plus the barrier. The guest comes from white (β) Sn. A relaxation volume is by how much the defect would swell the crystal at a fixed shape (which the bulk modulus also assumes), and directions are on the conventional cell's three axes.", "known_errors": "Interstitials' barriers in compounds haven't been checked against measurements. In tests, a final mesh 1.6 times as dense moved 9 barriers by 0.01 eV on average (0.4% of their size, and 0.03 eV at most), and 21 vacancies' formation energies by 0.03 eV on average (1.4% of their size, and 0.13 eV at most). Cells of twice the size moved 14 barriers by 0.09 eV on average (3.0% of their size, and 0.39 eV at most), and 12 vacancies' formation energies by 0.07 eV on average (2.3% of their size, and 0.29 eV at most). VASP in our DFT code's place moved 7 barriers by 0.01 eV on average (0.3% of their size, and 0.02 eV at most), and 4 vacancies' formation energies by 0.01 eV on average (0.3% of their size, and 0.02 eV at most). The search can miss a lower path or form. Of 53 routes that a test searched again, twice as hard and with other potentials, 4 ended with a saddle or a resting form over 0.1 eV lower, and 2 with one that much higher, by up to 23% of the barrier. ", "doubts": ["Some of these results are doubtful; see the notes after them."], "host": {"name": "orthorhombic MoN", "structure": "MnP type, a distortion of the NiAs stacking, as a model of the hexagonal δ phase, which is unstable at 0 K in r²SCAN", "space_group": "Pnma (62)", "r²SCAN lattice constants, Å": [5.619, 2.854, 5.016], "r²SCAN bulk modulus, GPa": 355, "supercell": "96 sites, at least 10.24 Å from their images", "formation energy, eV per atom": {"r²SCAN": -0.51, "PBEsol": -0.61, "RPBE": -0.22, "optB86b-vdW": -0.59}, "r²SCAN mean Bader charges, e": {"Mo": 1.48, "N": -1.48}, "r²SCAN chemical potentials, in eV from the pure elements'": {"Mo-rich": {"Mo": 0.0, "N": -1.03}, "N-rich": {"Mo": -1.03, "N": 0.0}}}, "values": {"migration barrier, eV": {"r²SCAN": 2.85, "PBEsol": 3.11, "RPBE": 2.7, "optB86b-vdW": 2.92}, "solution energy, eV": {"r²SCAN": 11.47, "PBEsol": 10.98, "RPBE": 10.55, "optB86b-vdW": 10.9}, "highest saddle over the guest's own element, eV": {"r²SCAN": 14.32, "PBEsol": 14.1, "RPBE": 13.25, "optB86b-vdW": 13.82}, "directions": "That barrier is for travel along [0 1 0] or any equivalent.", "migration barrier in all three dimensions, eV": {"r²SCAN": 3.22, "PBEsol": 3.56, "RPBE": 3.24, "optB86b-vdW": 3.39}, "agreement": "r²SCAN, PBEsol, RPBE and optB86b-vdW put the migration barrier from 2.70 to 3.11 eV, a spread of 14% of r²SCAN's value."}, "rates": {"about": "Each is log₁₀ of a rate in s⁻¹, as ν exp(−E/kT) with that functional's energy. ν is 4.1 THz, the frequency in a sine-shaped well of the limiting hop's r²SCAN height, length and mass. That leaves out the entropy and the number of equivalent hops, which can add two or more decades, and an error of 0.1 eV is 0.75 decades at 400 °C.", "one interstitial's passages over the highest saddle": {"100 °C": {"r²SCAN": -25.9, "PBEsol": -29.5, "RPBE": -23.9, "optB86b-vdW": -26.9}, "400 °C": {"r²SCAN": -8.7, "PBEsol": -10.7, "RPBE": -7.6, "optB86b-vdW": -9.3}, "800 °C": {"r²SCAN": -0.8, "PBEsol": -2.0, "RPBE": -0.1, "optB86b-vdW": -1.1}}}, "the lowest form, in r²SCAN": {"form": "The guest is on a site of Mo, 0.1 Å from its centre. Empty or shared sites: N (2.1 Å from the guest), Mo (2.6 Å from the guest). An atom of N (2.5 Å from the guest) lies off the sites, 1.94 Å from an atom of Mo. An atom of Mo (2.8 Å from the guest) lies off the sites, 1.97 Å from an atom of N. An atom of Mo (2.8 Å from the guest) lies off the sites, 1.94 Å from an atom of N.", "guest's nearest atoms' distances, Å": {"N": [2.2, 2.25, 2.25, 2.35, 2.44, 2.52], "Mo": [2.76, 2.82]}, "guest's Bader charge, e": 1.5, "guest's Bader volume, Å³": 12.2, "guest's moment, μB": 0.0, "relaxation volume, Å³": 29.7, "atoms around the guest (x y z from it, Å)": "N -1.28 -1.45 -1.06; N -1.29 1.45 -1.13; N 1.35 -0.02 -1.80; N 1.67 -1.51 0.68; N 1.90 1.42 0.59; N -2.14 0.02 1.33; Mo 0.47 1.95 1.89; Mo -0.78 0.19 2.71; Mo 0.25 -1.88 2.16; Mo -2.83 0.04 -0.50; Mo 2.92 -0.12 -0.34; Mo 0.10 -2.98 -0.12; Mo 0.05 3.02 -0.29; Mo 0.06 1.37 -2.85; Mo 0.04 -1.37 -2.87; N 1.34 0.00 3.16; N -1.41 2.87 1.39"}, "the highest saddle, in r²SCAN": {"on a hop in which": "an atom of Mo moves 1.9 Å, the guest moves 1.79 Å and an atom of N moves 1.5 Å", "guest's nearest atoms' distances, Å": {"N": [1.96, 2.49], "Mo": [2.38, 2.38]}, "guest's Bader charge, e": 0.73, "guest's Bader volume, Å³": 13.7, "guest's moment, μB": 0.0, "relaxation volume, Å³": 31.8, "atoms around the guest (x y z from it, Å)": "N -1.91 -0.43 0.09; Mo 0.90 -0.57 -2.12; Mo 1.16 1.12 1.74; N -0.60 2.41 0.04; Mo 0.89 -2.06 1.22; N 2.26 0.98 -0.92; Mo -2.11 1.21 1.12; N -0.63 0.96 -2.50; Mo -2.09 -0.41 -1.83; N 2.12 -1.92 -0.73; N -0.69 0.99 2.75; N 2.36 -0.54 1.86; Mo 0.78 2.45 -1.72; Mo -2.11 -2.09 1.04; N -0.70 -1.88 -2.45; N -0.52 -3.22 0.07; N -0.70 -1.89 2.60; Mo -2.06 2.31 -1.49"}, "path": {"about": "Energies here are r²SCAN's with the quicker settings, over form A, which is the lowest with the final ones. These hops can be repeated without end, and each round advances the guest by 2.85 Å along [0 1 0] on average.", "forms": {"A": {"energy, eV": 0.0, "form": "The guest is on a site of Mo, 0.1 Å from its centre. Empty or shared sites: N (2.1 Å from the guest), Mo (2.6 Å from the guest). An atom of N (2.5 Å from the guest) lies off the sites, 1.94 Å from an atom of Mo. An atom of Mo (2.8 Å from the guest) lies off the sites, 1.97 Å from an atom of N. An atom of Mo (2.8 Å from the guest) lies off the sites, 1.94 Å from an atom of N."}, "B": {"energy, eV": 0.21, "form": "The guest is on a site of Mo, 0.34 Å from its centre. An atom of Mo (2.4 Å from the guest) lies off the sites, 1.93 Å from an atom of N."}, "C": {"energy, eV": 2.32, "form": "The guest is on a site of N, 0.39 Å from its centre. An atom of N (1.9 Å from the guest) lies off the sites, 1.9 Å from an atom of Mo."}}, "hops": [{"from": "A", "to": "B", "in which": "an atom of Mo moves 2.75 Å", "top, eV": 2.66}, {"from": "B", "to": "C", "in which": "an atom of Mo moves 1.9 Å, the guest moves 1.79 Å and an atom of N moves 1.5 Å", "top, eV": 2.82}, {"from": "C", "to": "B", "in which": "an atom of Mo moves 1.9 Å, the guest moves 1.79 Å and an atom of N moves 1.5 Å", "top, eV": 2.82}, {"from": "B", "to": "A", "in which": "an atom of Mo moves 2.75 Å", "top, eV": 2.66}]}, "notes_on_the_results": {"doubts": ["With the quicker settings the perfect supercell distorts by itself, and gains 0.07 eV. Its defects may distort it differently, so their energies are uncertain by about that much."]}, "run_times": ["r²SCAN relaxation of the perfect supercell, in our DFT code (96 atoms): 48 s on 16 vCPUs (AMD EPYC).", "r²SCAN single points at the full cutoff, on the fine mesh with a search for lower electronic states, and on the coarse mesh, in our DFT code (96 atoms): 607 s on 16 vCPUs (AMD EPYC).", "single points in PBEsol, RPBE, optB86b-vdW, in our DFT code (96 atoms): 63 s on 8 vCPUs (AMD EPYC).", "relaxations of a reference crystal or molecule in each functional, in our DFT code, 8 runs (1 to 8 atoms): 6 to 66 s each on 8 vCPUs (AMD EPYC).", "a search for forms and paths with the learned potential PET-OMat-S 1.0, which only proposes structures (97 atoms): 1,845 s on 8 vCPUs (AMD EPYC).", "a stretch of the search for the lowest path, which is many r²SCAN relaxations and elastic bands, in our DFT code (97 atoms): 584 s on one H100.", "r²SCAN single points at the full cutoff, on the fine mesh with a search for lower electronic states, and on the coarse mesh, in our DFT code, 8 runs (97 atoms): 31 to 37 s each on one H100.", "single points in PBEsol, RPBE, optB86b-vdW, in our DFT code (97 atoms): 56 s on one H100."]}